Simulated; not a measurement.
{"material": "R-3m Sr₃V₂O₈(0001) on P4/nmm Bi₂OS₂(001)", "family": "junctions of semiconductors and insulators", "design": {"substrate": "Bi2OS2", "film": "Sr3V2O8", "fit": 1}, "method": "One abrupt interface between two stoichiometric slabs in vacuum, at 0 K, with the film strained to the substrate. Indices are on the axes of each space group's standard setting. Each crystal was relaxed beforehand in r²SCAN+rVV10 in VASP. The learned potential PET-MAD ranked its faces and endings, and with D3 chose the arrangement, and but for magnetic metals and some other magnets set the film's thinning and inner displacements and each slab's far face, which DFT holds as they are. r²SCAN+rVV10 in our DFT code (PAW, 480 eV, dipole correction) relaxed up to 6 Å on each side of the interface, and the same atoms of each slab alone, for up to three pairs of endings. The values are those of the pair with the highest work of separation less the cost of its two cuts, which is the potential's less what the bare slabs gain in DFT. Band edges are those of the unstrained bulk crystals in HSE06, plus any spin–orbit shift, lined up by the atoms' potentials in each slab's middle, and followed to the interface along any field there. The spin–orbit shifts of Bi₂OS₂ are HSE06's own, on that build. They're how far the whole zone's edges move, against the mean potential, when the coupling is turned on. The spin–orbit shifts of Sr₃V₂O₈ are from r²SCAN in VASP.", "check_against_measurements": {"summary": "The valence offsets were compared with published measurements on 103 pairs, whatever face was measured, and the conduction offsets on 40, many of them derived from measured gaps. They were 0.91 and 0.93 eV off (root mean square). Half of the valence offsets were within 0.38 eV, but 19 missed by over 1 eV, and the worst by 3.9 eV. Sorted afterwards, those with a face that is said to be made neutral by a partly filled plane, or with a warning of a field, did no better than predicting no change, and those with a gap of over 6 eV were about 1.2 eV off. The work and the dipole are unchecked. About a fifth of the library was added after this comparison: most of its magnets, ordered alloys and semimetals, every crystal of over 24 atoms, and those with Pr, Nd or a noble gas.", "properties": {"valence offset": {"bar": "missed, with a mean error in a change of 0.92 eV, against a bar of 0.35 and 1.76 for predicting no change", "least_change_taken_as_resolved": "0.95 eV"}, "conduction offset": {"bar": "missed, with a mean error in a change of 0.70 eV, against a bar of 0.35 and 1.42 for predicting no change", "least_change_taken_as_resolved": "0.95 eV"}}}, "known_limit": "Our DFT code often warns that a k-mesh, which is shifted off Γ, lacks the crystal's symmetry. For 107 bulk crystals with that warning, the HSE06 gaps were within 0.1 eV of VASP's. Its effect on the slabs is untested.", "warnings": ["Nothing tests how far the two crystals would react in time, or whether this interface could be grown. Other faces, endings or oxygen contents can give very different values."], "caution": "Some of these results are doubtful; see the notes after them.", "substrate": {"formula": "Bi2OS2", "space_group": "P4/nmm", "lattice_lengths_A": [3.951, 3.951, 13.92], "face": "(001)", "cells_in_the_ending": 1, "outer_planes_before_relaxing": "S, Bi at 0.4 Å, S at 2.9 Å", "on_the_relaxed_bare_face": "each element's outermost atom lies at a depth of 0.0 Å for S, 0.3 Å for Bi and 5.4 Å for O", "hse06_gap_eV": 0.66, "r2scan_rvv10_gap_without_spin_orbit_coupling_eV": 1.16, "spin_orbit_coupling_included": true, "bare_ionisation_energy_eV": 5.41, "bare_electron_affinity_eV": 4.75}, "film": {"formula": "Sr3V2O8", "space_group": "R-3m", "lattice_lengths_A": [5.579, 5.579, 20.135], "face": "(0001)", "cells_in_the_ending": 1, "outer_planes_before_relaxing": "Sr, O₃ at 0.6 Å, V at 1.2 Å, SrO at 2.5 Å", "on_the_relaxed_bare_face": "each element's outermost atom lies at a depth of 0.0 Å for Sr, 0.2 Å for O and 1.0 Å for V", "note": "The lattice lengths are the unstrained crystal's, and the bare levels the strained film's.", "hse06_gap_eV": 5.23, "r2scan_rvv10_gap_without_spin_orbit_coupling_eV": 4.06, "spin_orbit_coupling_included": true, "bare_ionisation_energy_eV": 5.32, "bare_electron_affinity_eV": 0.09}, "fit": "3 cells of Sr₃V₂O₈(0001) on 5 of Bi₂OS₂(001), with [1-210] along [110], in 78.0 Å² and 217 atoms; the film is strained by +0.1% and −3.6% in the plane and +1.4% along its normal", "values": {"valence_offset_eV": -0.95, "conduction_offset_eV": 3.62, "work_of_separation_J_per_m2": 0.41, "shortest_distance_across_A": 3.01, "interface_dipole_eV": -1.04, "alignment": "straddling (type I), with the lower conduction edge in Bi₂OS₂ and the higher valence edge in Bi₂OS₂"}, "standard_errors": {}, "definitions": {"valence_offset_eV": "The film's valence edge less the substrate's.", "conduction_offset_eV": "The film's conduction edge less the substrate's.", "work_of_separation_J_per_m2": "The energy to part the interface into two relaxed slabs, with the film still strained.", "shortest_distance_across_A": "The shortest distance between an atom of the substrate and one of the film.", "interface_dipole_eV": "How far joining raises the film's levels against the substrate's, from where a common vacuum level puts them."}, "search": ["the learned potential PET-MAD, with D3's dispersion, relaxed 32 placings, and has a work of separation of 0.45 J/m² for this one", "Bi₂OS₂ ends, before relaxing and in one cell of its face, in S, Bi at 0.4 Å, S at 2.9 Å", "Sr₃V₂O₈ ends, before relaxing and in one cell of its face, in Sr, O₃ at 0.6 Å, V at 1.2 Å, SrO at 2.5 Å"], "other_endings": [], "bonding": "shortest distance across 3.01 Å (O–Bi, the film's atom first); contacts within 1.17 times their covalent radii and 0.7 Å of both atoms' shortest: Sr–S 5.1 per nm² at 3.13–3.39 Å, Sr–Bi 5.1 per nm² at 3.57–3.71 Å", "structure": {"cell_A": [[3.951, 3.951, 0.0], [-11.852, 7.902, 0.0], [0.0, 0.0, 60.48]], "symbols": "S Bi S Bi O O Bi S Bi S S Bi S Bi O O Bi S Bi S S Bi S Bi O O Bi S Bi S S Bi S Bi O O Bi S Bi S S Bi S Bi O O Bi S Bi S S Bi S Bi O O Bi S Bi S S Bi S Bi O O Bi S Bi S S Bi S Bi O O Bi S Bi S S Bi S Bi O O Bi S Bi S S Bi S Bi O O Bi S Bi S Sr O O O V O Sr O V O O O Sr Sr O O O V O Sr O V O O O Sr Sr O O O V O Sr O V O O O Sr Sr O O O V O Sr O V O O O Sr Sr O O O V O Sr O V O O O Sr Sr O O O V O Sr O V O O O Sr Sr O O O V O Sr O V O O O Sr Sr O O O V O Sr O V O O O Sr Sr O O O V O Sr O V O O O Sr", "substrate_atoms": 100, "positions_from_the_learned_potential_A": [[-7.9, 9.88, 7.18], [-5.93, 7.9, 7.52], [-5.93, 7.9, 10.0], [-7.9, 9.88, 11.34], [-7.9, 7.9, 12.59], [-5.93, 9.88, 12.59], [-5.93, 7.9, 13.85], [-7.9, 9.88, 15.2], [-7.9, 9.88, 17.7], [-5.93, 7.9, 18.07], [-7.9, 9.88, 21.04], [-5.93, 7.9, 21.4], [-5.93, 7.9, 23.91], [-7.9, 9.88, 25.26], [-7.9, 7.9, 26.51], [-5.93, 9.88, 26.51], [-5.93, 7.9, 27.77], [-7.9, 9.87, 29.18], [-7.93, 9.86, 31.69], [-5.77, 8.03, 31.81], [-3.95, 5.93, 7.18], [-1.98, 3.95, 7.52], [-1.97, 3.95, 10.0], [-3.95, 5.93, 11.34], [-3.95, 3.95, 12.59], [-1.98, 5.93, 12.59], [-1.98, 3.95, 13.85], [-3.95, 5.93, 15.2], [-3.95, 5.93, 17.7], [-1.98, 3.95, 18.07], [-3.95, 5.93, 21.04], [-1.98, 3.95, 21.4], [-1.98, 3.95, 23.91], [-3.95, 5.93, 25.26], [-3.95, 3.95, 26.51], [-1.98, 5.93, 26.51], [-1.98, 3.95, 27.77], [-3.92, 5.95, 29.11], [-3.9, 6.0, 31.59], [-2.07, 3.8, 31.94], [-7.9, 5.93, 7.18], [-1.98, 7.9, 7.52], [-5.93, 3.95, 10.0], [-7.9, 5.93, 11.34], [-3.95, 7.9, 12.59], [-5.93, 5.93, 12.59], [-1.98, 7.9, 13.85], [-7.9, 5.93, 15.2], [-7.9, 5.93, 17.7], [-1.98, 7.9, 18.07], [-7.9, 5.93, 21.04], [-1.98, 7.9, 21.4], [-1.98, 7.9, 23.91], [-7.9, 5.93, 25.26], [-3.95, 7.9, 26.51], [-5.93, 5.93, 26.51], [-1.98, 7.9, 27.77], [-7.86, 5.95, 29.07], [-7.8, 6.06, 31.53], [-5.79, 4.06, 31.93], [0.0, 1.98, 7.18], [-9.89, 7.9, 7.52], [-9.88, 7.9, 10.0], [-0.0, 1.98, 11.34], [0.0, 0.0, 12.59], [1.98, 1.98, 12.59], [-9.88, 7.9, 13.85], [-0.0, 1.98, 15.2], [-0.0, 1.98, 17.7], [-9.88, 7.9, 18.07], [-0.0, 1.98, 21.04], [-9.88, 7.9, 21.4], [-9.88, 7.9, 23.91], [-0.0, 1.98, 25.26], [0.0, 0.0, 26.51], [1.98, 1.98, 26.51], [-9.88, 7.9, 27.77], [-0.04, 1.95, 29.07], [-0.13, 1.84, 31.52], [-9.85, 7.89, 31.94], [0.0, 5.93, 7.18], [1.97, 3.95, 7.52], [1.98, 3.95, 10.0], [-0.0, 5.93, 11.34], [-0.0, 3.95, 12.59], [-1.98, 1.98, 12.59], [1.98, 3.95, 13.85], [-0.0, 5.93, 15.2], [-0.0, 5.93, 17.7], [1.98, 3.95, 18.07], [-0.0, 5.93, 21.04], [1.98, 3.95, 21.4], [1.98, 3.95, 23.91], [-0.0, 5.93, 25.26], [-0.0, 3.95, 26.51], [-1.98, 1.98, 26.51], [1.98, 3.95, 27.77], [-0.03, 5.9, 29.11], [-0.08, 5.86, 31.6], [1.88, 3.82, 31.79], [-0.71, 4.64, 53.3], [-0.16, 2.24, 52.77], [2.14, 3.95, 52.83], [-9.47, 9.07, 53.01], [-1.66, 1.6, 52.27], [-7.44, 11.35, 51.01], [1.54, 2.41, 50.85], [-1.87, 1.72, 50.57], [-7.37, 11.29, 49.31], [-8.9, 10.85, 48.7], [0.95, 0.97, 48.69], [0.35, 3.57, 48.77], [-1.67, 1.63, 48.15], [1.42, 2.51, 46.68], [0.76, 5.14, 46.09], [-1.23, 3.17, 46.09], [-0.59, 0.53, 46.11], [-7.36, 11.29, 45.48], [1.43, 2.48, 44.26], [-1.66, 1.63, 44.02], [-7.39, 11.31, 43.78], [1.4, 2.51, 42.55], [-0.14, 2.08, 41.95], [1.85, 4.05, 41.95], [-2.75, 2.73, 41.92], [-7.38, 11.29, 41.35], [-1.66, 1.63, 39.88], [-8.96, 10.75, 39.4], [0.86, 0.96, 39.28], [0.25, 3.63, 39.3], [1.36, 2.49, 38.74], [-1.69, 1.37, 37.47], [-0.7, 5.0, 37.24], [1.49, 2.56, 37.05], [-1.62, 1.76, 35.8], [0.85, 5.32, 35.05], [-1.26, 3.38, 35.47], [-0.4, 0.85, 35.07], [1.22, 2.81, 34.72], [-7.3, 11.23, 53.3], [-6.75, 8.83, 52.77], [-8.4, 6.58, 52.83], [-4.21, 7.76, 53.01], [-8.24, 8.18, 52.27], [-6.13, 6.08, 51.01], [-5.05, 9.0, 50.85], [-8.46, 8.31, 50.57], [-6.05, 6.02, 49.31], [-7.58, 5.58, 48.7], [-5.63, 7.55, 48.69], [-6.23, 10.15, 48.77], [-8.26, 8.22, 48.15], [-5.17, 9.09, 46.68], [-9.77, 7.77, 46.09], [-7.81, 9.75, 46.09], [-7.17, 7.11, 46.11], [-6.05, 6.02, 45.48], [-5.16, 9.07, 44.26], [-8.25, 8.22, 44.02], [-6.07, 6.05, 43.78], [-5.18, 9.1, 42.55], [-6.73, 8.66, 41.95], [-8.69, 6.68, 41.95], [-9.33, 9.32, 41.92], [-6.06, 6.02, 41.35], [-8.24, 8.21, 39.88], [-7.56, 5.64, 39.29], [-5.57, 7.61, 39.46], [-6.27, 10.28, 39.22], [-5.15, 9.1, 38.75], [-7.99, 8.39, 37.42], [-7.7, 11.19, 37.18], [-5.1, 8.78, 37.08], [-8.38, 8.2, 35.75], [-9.8, 7.31, 35.55], [-8.39, 9.73, 34.96], [-7.13, 7.31, 35.03], [-5.19, 9.02, 34.77], [-5.98, 5.96, 53.3], [-1.48, 7.51, 52.77], [-3.13, 5.26, 52.83], [-2.89, 2.49, 53.01], [-2.97, 6.86, 52.27], [-0.86, 4.77, 51.01], [-3.73, 3.73, 50.85], [-3.19, 6.99, 50.57], [-0.78, 4.7, 49.31], [-2.31, 4.27, 48.7], [-0.36, 6.24, 48.69], [-4.92, 4.88, 48.77], [-2.99, 6.9, 48.15], [-3.85, 3.82, 46.68], [-4.5, 6.45, 46.09], [-6.49, 4.49, 46.09], [-1.9, 5.8, 46.11], [-0.78, 4.7, 45.48], [-3.84, 3.8, 44.26], [-2.98, 6.9, 44.02], [-0.81, 4.73, 43.78], [-3.87, 3.83, 42.55], [-1.46, 7.35, 41.95], [-3.42, 5.36, 41.95], [-4.06, 8.0, 41.92], [-0.8, 4.71, 41.35], [-2.97, 6.9, 39.88], [-2.3, 4.31, 39.29], [-0.29, 6.3, 39.43], [-4.98, 4.99, 39.3], [-3.85, 3.86, 38.74], [-2.94, 6.53, 37.46], [-6.0, 6.27, 37.2], [-3.96, 3.63, 37.06], [-2.94, 6.93, 35.79], [-4.42, 6.46, 35.07], [-6.61, 4.61, 35.44], [-1.74, 6.04, 35.02], [-3.9, 3.93, 34.75]], "relaxed_positions_A": [[-7.9, 9.88, 7.18], [-5.93, 7.9, 7.52], [-5.93, 7.9, 10.0], [-7.9, 9.88, 11.34], [-7.9, 7.9, 12.59], [-5.93, 9.88, 12.59], [-5.93, 7.9, 13.85], [-7.9, 9.88, 15.2], [-7.9, 9.88, 17.7], [-5.93, 7.9, 18.07], [-7.9, 9.88, 21.04], [-5.93, 7.9, 21.4], [-5.93, 7.9, 23.91], [-7.9, 9.88, 25.26], [-7.9, 7.9, 26.51], [-5.93, 9.88, 26.51], [-5.93, 7.9, 27.77], [-7.91, 9.87, 29.18], [-7.96, 9.86, 31.73], [-5.78, 8.01, 31.77], [-3.95, 5.93, 7.18], [-1.98, 3.95, 7.52], [-1.97, 3.95, 10.0], [-3.95, 5.93, 11.34], [-3.95, 3.95, 12.59], [-1.98, 5.93, 12.59], [-1.98, 3.95, 13.85], [-3.95, 5.93, 15.2], [-3.95, 5.93, 17.7], [-1.98, 3.95, 18.07], [-3.95, 5.93, 21.04], [-1.98, 3.95, 21.4], [-1.98, 3.95, 23.91], [-3.95, 5.93, 25.26], [-3.95, 3.95, 26.51], [-1.98, 5.93, 26.51], [-1.98, 3.95, 27.77], [-3.93, 5.95, 29.12], [-3.91, 6.03, 31.6], [-2.05, 3.83, 31.9], [-7.9, 5.93, 7.18], [-1.98, 7.9, 7.52], [-5.93, 3.95, 10.0], [-7.9, 5.93, 11.34], [-3.95, 7.9, 12.59], [-5.93, 5.93, 12.59], [-1.98, 7.9, 13.85], [-7.9, 5.93, 15.2], [-7.9, 5.93, 17.7], [-1.98, 7.9, 18.07], [-7.9, 5.93, 21.04], [-1.98, 7.9, 21.4], [-1.98, 7.9, 23.91], [-7.9, 5.93, 25.26], [-3.95, 7.9, 26.51], [-5.93, 5.93, 26.51], [-1.98, 7.9, 27.77], [-7.85, 5.96, 29.05], [-7.79, 6.08, 31.51], [-5.82, 4.02, 31.9], [0.0, 1.98, 7.18], [-9.89, 7.9, 7.52], [-9.88, 7.9, 10.0], [0.0, 1.98, 11.34], [0.0, 0.0, 12.59], [1.98, 1.98, 12.59], [-9.88, 7.9, 13.85], [0.0, 1.98, 15.2], [0.0, 1.98, 17.7], [-9.88, 7.9, 18.07], [0.0, 1.98, 21.04], [-9.88, 7.9, 21.4], [-9.88, 7.9, 23.91], [0.0, 1.98, 25.26], [0.0, 0.0, 26.51], [1.98, 1.98, 26.51], [-9.88, 7.9, 27.77], [-0.06, 1.94, 29.07], [-0.17, 1.81, 31.53], [-9.84, 7.89, 31.92], [0.0, 5.93, 7.18], [1.97, 3.95, 7.52], [1.98, 3.95, 10.0], [0.0, 5.93, 11.34], [0.0, 3.95, 12.59], [-1.98, 1.98, 12.59], [1.98, 3.95, 13.85], [0.0, 5.93, 15.2], [0.0, 5.93, 17.7], [1.98, 3.95, 18.07], [0.0, 5.93, 21.04], [1.98, 3.95, 21.4], [1.98, 3.95, 23.91], [0.0, 5.93, 25.26], [0.0, 3.95, 26.51], [-1.98, 1.98, 26.51], [1.98, 3.95, 27.77], [-0.04, 5.89, 29.12], [-0.12, 5.84, 31.61], [1.89, 3.84, 31.74], [-0.7, 4.66, 53.21], [-0.15, 2.25, 52.68], [2.15, 3.96, 52.74], [-9.46, 9.08, 52.91], [-1.64, 1.61, 52.17], [-7.43, 11.36, 50.91], [1.55, 2.43, 50.75], [-1.86, 1.74, 50.48], [-7.35, 11.3, 49.21], [-8.88, 10.86, 48.6], [0.97, 0.98, 48.6], [0.37, 3.58, 48.67], [-1.66, 1.65, 48.06], [1.43, 2.52, 46.59], [0.78, 5.15, 45.99], [-1.21, 3.18, 46.0], [-0.57, 0.54, 46.02], [-7.35, 11.3, 45.39], [1.44, 2.49, 44.16], [-1.65, 1.65, 43.92], [-7.38, 11.33, 43.68], [1.42, 2.53, 42.45], [-0.13, 2.09, 41.85], [1.86, 4.06, 41.85], [-2.73, 2.74, 41.83], [-7.36, 11.3, 41.26], [-1.64, 1.64, 39.79], [-8.93, 10.76, 39.3], [0.86, 0.98, 39.19], [0.3, 3.68, 39.2], [1.39, 2.51, 38.64], [-1.67, 1.39, 37.36], [-0.68, 5.01, 37.17], [1.5, 2.55, 36.94], [-1.6, 1.77, 35.69], [0.87, 5.35, 34.93], [-1.23, 3.39, 35.37], [-0.39, 0.85, 34.94], [1.23, 2.85, 34.64], [-7.28, 11.24, 53.21], [-6.73, 8.84, 52.68], [-8.38, 6.59, 52.74], [-4.19, 7.77, 52.91], [-8.23, 8.19, 52.17], [-6.11, 6.1, 50.91], [-5.03, 9.01, 50.75], [-8.44, 8.32, 50.48], [-6.03, 6.03, 49.21], [-7.56, 5.59, 48.6], [-5.61, 7.57, 48.6], [-6.22, 10.16, 48.67], [-8.24, 8.23, 48.06], [-5.15, 9.1, 46.59], [-9.75, 7.78, 45.99], [-7.79, 9.77, 46.0], [-7.15, 7.13, 46.02], [-6.03, 6.03, 45.39], [-5.14, 9.08, 44.16], [-8.23, 8.23, 43.92], [-6.06, 6.06, 43.68], [-5.17, 9.11, 42.45], [-6.71, 8.68, 41.85], [-8.67, 6.69, 41.85], [-9.31, 9.33, 41.83], [-6.05, 6.04, 41.26], [-8.22, 8.23, 39.79], [-7.53, 5.63, 39.19], [-5.59, 7.64, 39.36], [-6.22, 10.33, 39.1], [-5.13, 9.11, 38.65], [-7.98, 8.5, 37.27], [-7.65, 11.24, 37.11], [-5.06, 8.77, 36.99], [-8.36, 8.23, 35.61], [-9.78, 7.31, 35.45], [-8.39, 9.71, 34.71], [-7.11, 7.3, 34.95], [-5.15, 9.02, 34.69], [-5.96, 5.97, 53.21], [-1.47, 7.52, 52.68], [-3.11, 5.28, 52.74], [-2.87, 2.5, 52.91], [-2.96, 6.88, 52.17], [-0.84, 4.78, 50.91], [-3.72, 3.74, 50.75], [-3.17, 7.0, 50.48], [-0.77, 4.72, 49.21], [-2.3, 4.28, 48.6], [-0.35, 6.25, 48.6], [-4.9, 4.9, 48.67], [-2.97, 6.91, 48.06], [-3.83, 3.84, 46.59], [-4.49, 6.46, 45.99], [-6.48, 4.5, 46.0], [-1.89, 5.81, 46.02], [-0.76, 4.71, 45.39], [-3.82, 3.81, 44.16], [-2.97, 6.91, 43.92], [-0.79, 4.74, 43.68], [-3.85, 3.84, 42.45], [-1.44, 7.36, 41.85], [-3.4, 5.38, 41.85], [-4.05, 8.01, 41.83], [-0.78, 4.72, 41.26], [-2.96, 6.91, 39.79], [-2.27, 4.28, 39.19], [-0.31, 6.32, 39.34], [-4.94, 5.03, 39.19], [-3.83, 3.87, 38.65], [-2.91, 6.53, 37.34], [-5.97, 6.27, 37.12], [-3.94, 3.64, 36.97], [-2.91, 6.93, 35.67], [-4.4, 6.48, 34.95], [-6.57, 4.62, 35.33], [-1.71, 6.04, 34.89], [-3.87, 3.94, 34.67]], "largest_force_eV_per_A": 0.012}, "notes_on_the_results": {"warnings": ["The comparison with measurements had no search of the whole zone, and took every spin–orbit shift from r²SCAN, so it doesn't test how the edges of Bi₂OS₂ are found here."]}, "run_times": ["structure search with the learned potential PET-MAD and D3 (217 atoms): 579 s on 16 vCPUs (AMD EPYC).", "r²SCAN+rVV10 potentials and edges of a bulk crystal in our DFT code, 2 runs (10 to 13 atoms): 5 to 11 s each on 16 vCPUs (AMD EPYC).", "HSE06 band edges of a bulk crystal in our DFT code, 2 runs (10 to 13 atoms): 9 to 22 s each on 16 vCPUs (AMD EPYC).", "r²SCAN+rVV10 relaxation of a slab in our DFT code, 4 runs (100 to 217 atoms): 146 to 4,236 s each on 16 vCPUs (Intel Xeon).", "r²SCAN+rVV10 single point of a slab in our DFT code, 3 runs (100 to 217 atoms): 52 to 414 s each on 16 vCPUs (AMD EPYC).", "HSE06 band edges of Bi₂OS₂, at listed points and over the zone, in our DFT code (10 atoms): 23 s on 16 vCPUs (Intel Xeon).", "HSE06 band edges of Bi₂OS₂ over the zone, without and with spin–orbit coupling, each started from r²SCAN, in our DFT code (10 atoms): 63 s on 16 vCPUs (Intel Xeon).", "HSE06 band edges of Sr₃V₂O₈, at listed points and over the zone, in our DFT code (13 atoms): 18 s on 16 vCPUs (AMD EPYC)."]}